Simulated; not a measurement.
{"material": "Fd-3m Ca₂Ta₂O₇(100) on F-43m BN(110)", "family": "junctions of semiconductors and insulators", "design": {"substrate": "BN F-43m", "film": "Ca2Ta2O7", "fit": 1}, "method": "One abrupt interface between two stoichiometric slabs in vacuum, at 0 K, with the film strained to the substrate. Indices are on the axes of each space group's standard setting. Each crystal was relaxed beforehand in r²SCAN+rVV10 in VASP. The learned potential PET-MAD ranked its faces and endings, and with D3 chose the arrangement, and but for magnetic metals and some other magnets set the film's thinning and inner displacements and each slab's far face, which DFT holds as they are. r²SCAN+rVV10 in our DFT code (PAW, 480 eV, dipole correction) relaxed up to 6 Å on each side of the interface, and the same atoms of each slab alone, for up to three pairs of endings. The values are those of the pair with the highest work of separation less the cost of its two cuts, which is the potential's less what the bare slabs gain in DFT. Band edges are those of the unstrained bulk crystals in HSE06, plus any spin–orbit shift from r²SCAN in VASP, lined up by the atoms' potentials in each slab's middle, and followed to the interface along any field there.", "check_against_measurements": {"summary": "The valence offsets were compared with published measurements on 103 pairs, whatever face was measured, and the conduction offsets on 40, many of them derived from measured gaps. They were 0.91 and 0.93 eV off (root mean square). Half of the valence offsets were within 0.38 eV, but 19 missed by over 1 eV, and the worst by 3.9 eV. Sorted afterwards, those with a face that is said to be made neutral by a partly filled plane, or with a warning of a field, did no better than predicting no change, and those with a gap of over 6 eV were about 1.2 eV off. The work and the dipole are unchecked. About a fifth of the library was added after this comparison: most of its magnets, ordered alloys and semimetals, every crystal of over 24 atoms, and those with Pr, Nd or a noble gas.", "properties": {"valence offset": {"bar": "missed, with a mean error in a change of 0.92 eV, against a bar of 0.35 and 1.76 for predicting no change", "least_change_taken_as_resolved": "0.95 eV"}, "conduction offset": {"bar": "missed, with a mean error in a change of 0.70 eV, against a bar of 0.35 and 1.42 for predicting no change", "least_change_taken_as_resolved": "0.95 eV"}}}, "known_limit": "Our DFT code often warns that a k-mesh, which is shifted off Γ, lacks the crystal's symmetry. For 107 bulk crystals with that warning, the HSE06 gaps were within 0.1 eV of VASP's. Its effect on the slabs is untested.", "warnings": ["Nothing tests how far the two crystals would react in time, or whether this interface could be grown. Other faces, endings or oxygen contents can give very different values."], "caution": "Some of these results are doubtful; see the notes after them.", "substrate": {"formula": "BN", "space_group": "F-43m", "lattice_lengths_A": [3.611, 3.611, 3.611], "face": "(110)", "cells_in_the_ending": 1, "outer_planes_before_relaxing": "BN, BN at 1.3 Å, BN at 2.6 Å", "on_the_relaxed_bare_face": "each element's outermost atom lies at a depth of 0.0 Å for N and 0.2 Å for B", "hse06_gap_eV": 5.79, "r2scan_rvv10_gap_without_spin_orbit_coupling_eV": 4.96, "spin_orbit_coupling_included": false, "bare_ionisation_energy_eV": 7.98, "bare_electron_affinity_eV": 2.19}, "film": {"formula": "Ca2Ta2O7", "space_group": "Fd-3m", "lattice_lengths_A": [10.412, 10.412, 10.412], "face": "(100)", "cells_in_the_ending": 1, "outer_planes_before_relaxing": "O, CaTa at 1.3 Å, O at 2.0 Å, O₄ at 2.6 Å (the cut goes through a plane of O₅, and leaves it partly filled, with O)", "on_the_relaxed_bare_face": "each element's outermost atom lies at a depth of 0.0 Å for O, 1.3 Å for Ca and 1.4 Å for Ta", "note": "The lattice lengths are the unstrained crystal's, and the bare levels the strained film's.", "hse06_gap_eV": 3.71, "r2scan_rvv10_gap_without_spin_orbit_coupling_eV": 2.78, "spin_orbit_coupling_included": true, "bare_ionisation_energy_eV": 6.57, "bare_electron_affinity_eV": 2.86}, "fit": "1 cell of Ca₂Ta₂O₇(100) on 6 of BN(110), with [01-1] along [001], in 55.3 Å² and 209 atoms; the film is strained by +4.0% and −1.9% in the plane and −0.7% along its normal", "values": {"valence_offset_eV": 1.45, "conduction_offset_eV": -0.63, "work_of_separation_J_per_m2": 1.12, "shortest_distance_across_A": 1.41, "interface_dipole_eV": 0.03, "alignment": "straddling (type I), with the lower conduction edge in Ca₂Ta₂O₇ and the higher valence edge in Ca₂Ta₂O₇"}, "standard_errors": {}, "definitions": {"valence_offset_eV": "The film's valence edge less the substrate's.", "conduction_offset_eV": "The film's conduction edge less the substrate's.", "work_of_separation_J_per_m2": "The energy to part the interface into two relaxed slabs, with the film still strained.", "shortest_distance_across_A": "The shortest distance between an atom of the substrate and one of the film.", "interface_dipole_eV": "How far joining raises the film's levels against the substrate's, from where a common vacuum level puts them."}, "search": ["the learned potential PET-MAD, with D3's dispersion, relaxed 32 placings, and has a work of separation of 1.14 J/m² for this one", "BN ends, before relaxing and in one cell of its face, in BN, BN at 1.3 Å, BN at 2.6 Å", "Ca₂Ta₂O₇ ends, before relaxing and in one cell of its face, in O, CaTa at 1.3 Å, O at 2.0 Å, O₄ at 2.6 Å (the cut goes through a plane of O₅, and leaves it partly filled, with O)"], "other_endings": [], "bonding": "shortest distance across 1.41 Å (O–B, the film's atom first); contacts within 1.17 times their covalent radii and 0.7 Å of both atoms' shortest: O–B 1.8 per nm² at 1.41 Å, Ta–N 1.8 per nm² at 2.33 Å, Ca–N 1.8 per nm² at 2.53 Å", "structure": {"cell_A": [[0.0, 7.221, 0.0], [-7.659, 0.0, 0.0], [0.0, 0.0, 48.0]], "symbols": "B N B N B N B N B N B N B N B N B N B N B N B N B N B N B N B N B N B N B N B N B N B N B N B N B N B N B N B N B N B N B N B N B N B N B N B N B N B N B N B N B N B N B N B N B N B N B N B N B N B N B N B N B N B N B N B N B N B N B N B N B N B N B N B N B N B N O Ca Ta O O O O O O Ca Ca Ta Ta O O O O O O O Ca Ca Ta Ta O O O O O O O Ca Ca Ta Ta O O O O O O O Ca Ca Ta Ta O O O O O O O Ca Ca Ta Ta O O O O O O O Ca Ca Ta Ta O O O O O O Ca Ta O", "substrate_atoms": 132, "positions_from_the_learned_potential_A": [[-5.11, 3.42, 7.03], [-3.83, 2.76, 6.81], [-3.83, 1.8, 8.03], [-5.11, 0.92, 8.05], [-5.11, 7.22, 9.37], [-3.83, 2.71, 9.36], [-3.83, 1.81, 10.62], [-5.11, 0.9, 10.62], [-5.11, 3.61, 11.9], [-3.83, 2.71, 11.9], [-3.83, 1.81, 13.18], [-5.11, 0.9, 13.18], [-5.11, 0.0, 14.45], [-3.83, 2.71, 14.45], [-3.83, 1.81, 15.73], [-5.11, 0.9, 15.73], [-5.1, 0.0, 16.99], [-3.83, 2.7, 17.0], [-3.82, 1.79, 18.32], [-5.1, 0.92, 18.33], [-5.09, 7.0, 19.35], [-3.82, 2.81, 19.55], [-5.11, 7.03, 7.03], [-3.83, 6.38, 6.81], [-3.83, 5.41, 8.03], [-5.11, 4.53, 8.05], [-5.11, 3.61, 9.37], [-3.83, 6.32, 9.36], [-3.83, 5.42, 10.62], [-5.11, 4.51, 10.62], [-5.11, 7.22, 11.9], [-3.83, 6.32, 11.9], [-3.83, 5.42, 13.18], [-5.11, 4.51, 13.18], [-5.11, 3.61, 14.45], [-3.83, 6.32, 14.45], [-3.83, 5.42, 15.73], [-5.11, 4.51, 15.73], [-5.11, 3.6, 16.98], [-3.83, 6.33, 17.0], [-3.83, 5.44, 18.31], [-5.11, 4.53, 18.29], [-5.11, 3.45, 19.32], [-3.84, 6.33, 19.53], [-2.55, 3.42, 7.03], [-1.28, 2.76, 6.81], [-1.28, 1.8, 8.03], [-2.55, 0.92, 8.05], [-2.55, 7.22, 9.37], [-1.28, 2.71, 9.36], [-1.28, 1.81, 10.62], [-2.55, 0.9, 10.62], [-2.55, 3.61, 11.9], [-1.28, 2.71, 11.9], [-1.28, 1.81, 13.18], [-2.55, 0.9, 13.18], [-2.55, 0.0, 14.45], [-1.28, 2.71, 14.45], [-1.28, 1.81, 15.73], [-2.55, 0.9, 15.73], [-2.56, 0.01, 17.01], [-1.28, 2.71, 17.02], [-1.29, 1.78, 18.29], [-2.55, 0.92, 18.3], [-2.56, 7.14, 19.59], [-1.29, 2.84, 19.65], [-2.55, 7.03, 7.03], [-1.28, 6.38, 6.81], [-1.28, 5.41, 8.03], [-2.55, 4.53, 8.05], [-2.55, 3.61, 9.37], [-1.28, 6.32, 9.36], [-1.28, 5.42, 10.62], [-2.55, 4.51, 10.62], [-2.55, 7.22, 11.9], [-1.28, 6.32, 11.9], [-1.28, 5.42, 13.18], [-2.55, 4.51, 13.18], [-2.55, 3.61, 14.45], [-1.28, 6.32, 14.45], [-1.28, 5.42, 15.73], [-2.55, 4.51, 15.73], [-2.56, 3.61, 16.97], [-1.28, 6.32, 16.99], [-1.28, 5.42, 18.29], [-2.55, 4.54, 18.27], [-2.58, 3.48, 19.29], [-1.25, 6.3, 19.51], [-0.0, 3.42, 7.03], [-6.38, 2.76, 6.81], [-6.38, 1.8, 8.03], [-0.0, 0.92, 8.05], [-7.66, 7.22, 9.37], [-6.38, 2.71, 9.36], [-6.38, 1.81, 10.62], [-7.66, 0.9, 10.62], [0.0, 3.61, 11.9], [-6.38, 2.71, 11.9], [-6.38, 1.81, 13.18], [-7.66, 0.9, 13.18], [-7.66, 0.0, 14.45], [-6.38, 2.71, 14.45], [-6.38, 1.81, 15.73], [0.0, 0.9, 15.73], [-0.0, 7.22, 16.98], [-6.38, 2.7, 17.01], [-6.38, 1.8, 18.33], [-0.01, 0.92, 18.33], [-7.65, 6.99, 19.31], [-6.39, 2.79, 19.56], [-0.0, 7.03, 7.03], [-6.38, 6.38, 6.81], [-6.38, 5.41, 8.03], [-0.0, 4.53, 8.05], [-7.66, 3.61, 9.37], [-6.38, 6.32, 9.36], [-6.38, 5.42, 10.62], [-7.66, 4.51, 10.62], [0.0, 7.22, 11.9], [-6.38, 6.32, 11.9], [-6.38, 5.42, 13.18], [-7.66, 4.51, 13.18], [-7.66, 3.61, 14.45], [-6.38, 6.32, 14.45], [-6.38, 5.42, 15.73], [0.0, 4.51, 15.73], [-7.65, 3.6, 16.98], [-6.38, 6.32, 17.0], [-6.38, 5.41, 18.3], [-7.66, 4.52, 18.28], [-7.64, 3.46, 19.32], [-6.39, 6.35, 19.54], [-3.59, 3.94, 41.19], [-7.47, 4.2, 39.42], [-3.54, 4.09, 39.45], [-3.24, 2.47, 38.72], [-7.53, 2.59, 38.19], [-5.27, 4.54, 38.71], [-2.0, 5.16, 38.88], [-5.13, 0.15, 38.38], [-7.46, 5.82, 37.71], [-1.69, 2.13, 37.03], [-5.46, 2.19, 37.29], [-5.49, 6.02, 37.31], [-1.61, 5.7, 37.02], [-3.56, 5.76, 36.66], [-3.65, 2.16, 35.82], [-1.32, 4.3, 35.87], [-5.96, 7.19, 35.81], [-1.29, 0.02, 35.95], [-5.96, 4.4, 35.86], [-7.47, 2.16, 35.25], [-3.64, 0.4, 34.53], [-3.62, 3.95, 34.55], [-7.3, 3.98, 34.61], [-7.39, 0.37, 34.55], [-7.42, 5.78, 33.86], [-3.58, 5.78, 33.25], [-5.96, 3.57, 33.29], [-1.21, 0.77, 33.29], [-5.96, 0.77, 33.29], [-1.21, 3.57, 33.29], [-3.59, 2.17, 32.67], [-5.5, 5.78, 31.99], [-1.67, 5.78, 31.99], [-1.67, 2.17, 31.99], [-5.5, 2.17, 31.99], [-7.41, 2.17, 31.31], [-7.41, 5.78, 30.73], [-5.04, 0.77, 30.69], [-2.13, 3.57, 30.69], [-5.04, 3.57, 30.69], [-2.13, 0.77, 30.69], [-3.59, 5.78, 30.13], [-7.42, 3.97, 29.4], [-7.42, 0.36, 29.4], [-3.59, 0.36, 29.4], [-3.59, 3.97, 29.4], [-3.59, 2.17, 28.68], [-7.41, 2.17, 28.08], [-2.13, 7.18, 28.11], [-5.04, 4.38, 28.12], [-2.13, 4.38, 28.12], [-5.04, 7.18, 28.11], [-7.41, 5.78, 27.5], [-1.67, 2.13, 26.82], [-5.48, 2.14, 26.85], [-5.58, 5.78, 26.86], [-1.77, 5.89, 26.75], [-3.61, 5.78, 26.21], [-3.6, 2.16, 25.67], [-1.35, 4.31, 25.45], [-5.86, 7.22, 25.57], [-1.16, 7.18, 25.56], [-5.94, 4.4, 25.39], [-7.36, 2.23, 24.93], [-3.7, 0.47, 24.16], [-3.69, 4.06, 24.43], [-7.57, 4.04, 24.33], [-7.07, 0.44, 24.11], [-7.35, 5.79, 23.56], [-3.13, 5.77, 23.26], [-0.98, 0.84, 22.9], [-5.76, 0.92, 23.02], [-0.58, 3.55, 22.56], [-3.22, 2.55, 22.72], [-1.51, 5.92, 22.0], [-1.77, 2.11, 21.8], [-2.47, 0.66, 20.8]], "relaxed_positions_A": [[-5.11, 3.42, 7.03], [-3.83, 2.76, 6.81], [-3.83, 1.8, 8.03], [-5.11, 0.92, 8.05], [-5.11, 7.22, 9.37], [-3.83, 2.71, 9.36], [-3.83, 1.81, 10.62], [-5.11, 0.9, 10.62], [-5.11, 3.61, 11.9], [-3.83, 2.71, 11.9], [-3.83, 1.81, 13.18], [-5.11, 0.9, 13.18], [-5.11, 0.0, 14.45], [-3.83, 2.71, 14.45], [-3.83, 1.81, 15.73], [-5.11, 0.9, 15.73], [-5.1, -0.0, 17.0], [-3.83, 2.7, 17.0], [-3.82, 1.78, 18.34], [-5.11, 0.91, 18.34], [-5.08, 6.99, 19.37], [-3.83, 2.8, 19.55], [-5.11, 7.03, 7.03], [-3.83, 6.38, 6.81], [-3.83, 5.41, 8.03], [-5.11, 4.53, 8.05], [-5.11, 3.61, 9.37], [-3.83, 6.32, 9.36], [-3.83, 5.42, 10.62], [-5.11, 4.51, 10.62], [-5.11, 7.22, 11.9], [-3.83, 6.32, 11.9], [-3.83, 5.42, 13.18], [-5.11, 4.51, 13.18], [-5.11, 3.61, 14.45], [-3.83, 6.32, 14.45], [-3.83, 5.42, 15.73], [-5.11, 4.51, 15.73], [-5.1, 3.6, 16.99], [-3.83, 6.32, 17.0], [-3.83, 5.43, 18.32], [-5.11, 4.53, 18.29], [-5.11, 3.46, 19.34], [-3.83, 6.31, 19.54], [-2.55, 3.42, 7.03], [-1.28, 2.76, 6.81], [-1.28, 1.8, 8.03], [-2.55, 0.92, 8.05], [-2.55, 7.22, 9.37], [-1.28, 2.71, 9.36], [-1.28, 1.81, 10.62], [-2.55, 0.9, 10.62], [-2.55, 3.61, 11.9], [-1.28, 2.71, 11.9], [-1.28, 1.81, 13.18], [-2.55, 0.9, 13.18], [-2.55, 0.0, 14.45], [-1.28, 2.71, 14.45], [-1.28, 1.81, 15.73], [-2.55, 0.9, 15.73], [-2.55, 0.0, 17.02], [-1.27, 2.7, 17.02], [-1.29, 1.77, 18.31], [-2.55, 0.92, 18.3], [-2.55, 7.14, 19.6], [-1.29, 2.84, 19.66], [-2.55, 7.03, 7.03], [-1.28, 6.38, 6.81], [-1.28, 5.41, 8.03], [-2.55, 4.53, 8.05], [-2.55, 3.61, 9.37], [-1.28, 6.32, 9.36], [-1.28, 5.42, 10.62], [-2.55, 4.51, 10.62], [-2.55, 7.22, 11.9], [-1.28, 6.32, 11.9], [-1.28, 5.42, 13.18], [-2.55, 4.51, 13.18], [-2.55, 3.61, 14.45], [-1.28, 6.32, 14.45], [-1.28, 5.42, 15.73], [-2.55, 4.51, 15.73], [-2.56, 3.6, 16.98], [-1.27, 6.32, 17.0], [-1.27, 5.41, 18.31], [-2.55, 4.53, 18.27], [-2.58, 3.48, 19.3], [-1.25, 6.29, 19.53], [-0.0, 3.42, 7.03], [-6.38, 2.76, 6.81], [-6.38, 1.8, 8.03], [-0.0, 0.92, 8.05], [-7.66, 7.22, 9.37], [-6.38, 2.71, 9.36], [-6.38, 1.81, 10.62], [-7.66, 0.9, 10.62], [0.0, 3.61, 11.9], [-6.38, 2.71, 11.9], [-6.38, 1.81, 13.18], [-7.66, 0.9, 13.18], [-7.66, 0.0, 14.45], [-6.38, 2.71, 14.45], [-6.38, 1.81, 15.73], [0.0, 0.9, 15.73], [-0.0, 7.21, 16.99], [-6.38, 2.69, 17.0], [-6.38, 1.79, 18.35], [-0.01, 0.92, 18.34], [-7.65, 6.99, 19.33], [-6.39, 2.79, 19.57], [-0.0, 7.03, 7.03], [-6.38, 6.38, 6.81], [-6.38, 5.41, 8.03], [-0.0, 4.53, 8.05], [-7.66, 3.61, 9.37], [-6.38, 6.32, 9.36], [-6.38, 5.42, 10.62], [-7.66, 4.51, 10.62], [0.0, 7.22, 11.9], [-6.38, 6.32, 11.9], [-6.38, 5.42, 13.18], [-7.66, 4.51, 13.18], [-7.66, 3.61, 14.45], [-6.38, 6.32, 14.45], [-6.38, 5.42, 15.73], [0.0, 4.51, 15.73], [-7.65, 3.6, 16.99], [-6.38, 6.32, 17.0], [-6.38, 5.4, 18.32], [-7.66, 4.52, 18.29], [-7.64, 3.47, 19.35], [-6.38, 6.34, 19.55], [-3.56, 3.93, 41.2], [-7.44, 4.19, 39.43], [-3.51, 4.08, 39.46], [-3.21, 2.45, 38.73], [-7.5, 2.57, 38.2], [-5.24, 4.52, 38.72], [-1.97, 5.14, 38.89], [-5.1, 0.14, 38.39], [-7.43, 5.81, 37.72], [-1.66, 2.12, 37.04], [-5.43, 2.18, 37.3], [-5.46, 6.0, 37.32], [-1.58, 5.69, 37.03], [-3.53, 5.74, 36.67], [-3.62, 2.15, 35.83], [-1.29, 4.28, 35.88], [-5.93, 7.18, 35.82], [-1.26, 0.0, 35.96], [-5.94, 4.38, 35.87], [-7.44, 2.15, 35.26], [-3.61, 0.38, 34.54], [-3.59, 3.94, 34.56], [-7.27, 3.96, 34.62], [-7.36, 0.36, 34.56], [-7.39, 5.76, 33.87], [-3.56, 5.76, 33.26], [-5.93, 3.56, 33.3], [-1.18, 0.75, 33.3], [-5.93, 0.75, 33.3], [-1.18, 3.56, 33.3], [-3.56, 2.15, 32.68], [-5.47, 5.76, 32.0], [-1.64, 5.76, 32.0], [-1.64, 2.15, 32.0], [-5.47, 2.15, 32.0], [-7.39, 2.15, 31.32], [-7.39, 5.76, 30.74], [-5.01, 0.75, 30.7], [-2.1, 3.56, 30.7], [-5.01, 3.56, 30.7], [-2.1, 0.75, 30.7], [-3.56, 5.76, 30.14], [-7.39, 3.96, 29.41], [-7.39, 0.35, 29.41], [-3.56, 0.35, 29.41], [-3.56, 3.96, 29.41], [-3.56, 2.15, 28.69], [-7.39, 2.15, 28.09], [-2.1, 7.17, 28.12], [-5.01, 4.36, 28.12], [-2.1, 4.36, 28.12], [-5.01, 7.17, 28.12], [-7.39, 5.76, 27.51], [-1.65, 2.12, 26.85], [-5.45, 2.12, 26.89], [-5.55, 5.76, 26.88], [-1.73, 5.87, 26.77], [-3.58, 5.77, 26.22], [-3.57, 2.15, 25.69], [-1.3, 4.3, 25.46], [-5.83, 7.21, 25.59], [-1.13, 7.16, 25.56], [-5.92, 4.4, 25.4], [-7.33, 2.21, 24.91], [-3.68, 0.43, 24.22], [-3.66, 4.03, 24.46], [-7.53, 4.02, 24.33], [-7.03, 0.42, 24.11], [-7.32, 5.77, 23.56], [-3.1, 5.75, 23.27], [-0.92, 0.81, 22.87], [-5.7, 0.87, 23.03], [-0.58, 3.54, 22.54], [-3.2, 2.5, 22.76], [-1.49, 5.9, 22.02], [-1.76, 2.09, 21.82], [-2.47, 0.65, 20.81]], "largest_force_eV_per_A": 0.158}, "notes_on_the_results": {"warnings": ["Ca₂Ta₂O₇'s bare levels, and so the dipole, are those of its partly filled plane, and may be far from a real surface's. So may the line-up, where the crystals hardly bond."]}, "run_times": ["structure search with the learned potential PET-MAD and D3 (209 atoms): 1,238 s on 16 vCPUs (AMD EPYC).", "r²SCAN+rVV10 potentials and edges of a bulk crystal in our DFT code, 2 runs (2 to 22 atoms): 5 to 8 s each on 16 vCPUs (AMD EPYC).", "HSE06 band edges of a bulk crystal in our DFT code (2 atoms): 6 s on 16 vCPUs (AMD EPYC).", "HSE06 band edges of a bulk crystal in our DFT code (22 atoms): 15 s on 60 vCPUs (Intel Xeon).", "r²SCAN+rVV10 relaxation of a slab in our DFT code, 4 runs (77 to 209 atoms): 54 to 1,082 s each on 16 vCPUs (AMD EPYC, Intel Xeon).", "r²SCAN+rVV10 single point of a slab in our DFT code, 3 runs (77 to 209 atoms): 39 to 143 s each on 16 vCPUs (AMD EPYC)."]}